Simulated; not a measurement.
{"formula": "Ti3TaAl2", "space_group": "P-3m1", "property": "Bader charges", "method": {"name": "r²SCAN, with Bader's analysis of the density", "program": "our DFT code", "known_error": "In our tests on over 100 crystals, our DFT code's and VASP's mean charges of an element differed by 0.01 e in the median, and by about 0.3 e at most, in perchlorates, where our DFT code's match a calculation with all the electrons."}, "notes": ["Sites are numbered by element in the order of the structure's list, and are given only where an element's atoms differ by 0.05 e or more.", "A Bader charge is not an oxidation state: in a salt it's usually smaller, and in an alloy it also counts how the atoms share the space.", "Our own script averages the atoms' charges, and gives any maximum of the density on a bond between two like atoms of a non-metal or metalloid to those atoms.", "Electrons between the atoms, as in an electride, count as an atom's unless the density has a maximum there.", "The values leave out spin–orbit coupling."], "values": {"mean_charges_e": {"Ti": 0.9, "Ta": -0.79, "Al": -0.95}, "charges_of_unlike_sites_e": {"Ti1": 0.94, "Ti2": 0.87}, "mean_basin_volumes_Å3": {"Ti": 12.3, "Ta": 22.7, "Al": 19.5}}, "structure": {"cell": {"a": 4.566, "c": 5.474}, "sites": [["Ti", "1a", 0, 0, 0], ["Ti", "2d", "1/3", "2/3", 0.2686], ["Ta", "1b", 0, 0, 0.5], ["Al", "2d", "1/3", "2/3", 0.7626]], "relaxed_in": "r²SCAN", "starting_structure": "a guess, made by putting other elements into another crystal's structure, and relaxing or resizing it with learned potentials"}, "ground_state": {"method": "r²SCAN", "program": "our DFT code", "energy_above_hull_meV_per_atom": 5, "magnetic_order": "none"}, "run_times": {"this_property": ["Our DFT code, r²SCAN single point with Bader charges (6 atoms, 972 k-points): 33 s on 4 vCPUs (AMD EPYC)."]}}